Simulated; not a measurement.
{"title": "Ordered monolayers of R–COOH (R = 1H,1H,2H,2H-perfluorohexyl) on bare rutile TiO₂(110)", "method": "Plane-wave PAW DFT in VASP 6.6.1, at 0 K with no vibrations. rev-vdW-DF2 relaxed the structures, and r²SCAN+rVV10, optB88-vdW and BEEF-vdW are single points on those. The three vdW-DFs use VASP's recommended PAW datasets at 500 eV, and r²SCAN+rVV10 harder ones at 600 eV. The single points have real-space projectors, a dipole correction and on a metal a finer mesh of k-points than the relaxations. Smearing is Gaussian, of 0.15 eV on a metal and otherwise 0.03, and energies are extrapolated to none. At each density, rigid molecules with extended chains were packed from random starts, the learned potential PET-MAD-S with D3 relaxed and varied the best of those, and DFT relaxed the lowest few. The free molecule is the lowest of up to four conformers, with its chain extended. A second search on the potential began from the lowest arrangements of the heads and their protons that it had found with ethyl tails.", "known_errors": "This kind of calculation missed our marks against measured monolayers, each of which was compared at its measured density, or else at the one with the lowest energy per molecule. For 33 layers the change of work function was off by 0.5 to 0.6 eV (69 to 87%, by the functional), mostly too negative, which is about as poor as guessing one value. Only 8 of those were measured from a clean face, and there rev-vdW-DF2 was off by 0.4 eV (56%). The tilts of 22 were off by 23° (109%), mostly too large. The thicknesses of 13 were off by 18%, and the densities of 18 by 19%, both mostly too small. The energies are unchecked. A second, harder search of 55 random layers found a packing over 0.1 eV lower for 3 of them, by up to 0.3 eV (16%). It moved their changes of work function, which depend strongly on the packing, by about 0.14 eV (12%) on average, and by up to 1.6 eV. Finer k-points moved 16 layers' energies by at most 0.02 eV (0.3% on average). The layer is a perfect crystal with at most three molecules in its cell, on a flat face. So small a cell can space the heads unevenly, which overstates a layer's crowding. A real layer has disordered chains, domains and pinholes, and may rebuild the face, as thiolates do on Cu, Ag and Au by binding adatoms. The search started from the stated form of the head, with acidic protons free to move, so another form may be lower. No barrier to forming the layer, or to its falling apart, was calculated. The energies leave out the entropy that a gas loses on binding, and any solvent, so they don't by themselves say which density forms. ", "face": {"name": "bare rutile TiO₂(110)", "made": "The slab was cut from the bulk crystal, with 3 trilayers, of which the lowest is held. Its back has split water, which stands in for the crystal below. It keeps the lattice constants of r²SCAN+rVV10, and was relaxed again in each layer's own cell.", "caveat": "Binding on this face swings with the number of layers. On the bare slab, split water is bound about 0.1 eV (8%) more strongly than the mean for six and seven layers, and NH₃ within 2% of it. The slab's highest filled level lies in its lower half, about 0.3 eV inside the upper half's gap."}, "molecule": {"formula": "C₇H₅F₉O₂", "smiles": "OC(=O)CCC(F)(F)C(F)(F)C(F)(F)C(F)(F)F", "R": "1H,1H,2H,2H-perfluorohexyl"}, "equation": "R–COOH → RCOO* + H*", "notation": "* marks what is on the face, and a negative energy is downhill from the clean face and the gas. The H* is on one of the face's anions. A tilt is from the face's normal, and the thickness runs from the clean face's highest atom to each molecule's highest, both other than H, and is averaged over the cell's molecules. The change of work function is that of the vacuum level over the face, against that under the slab. It leaves out band bending.", "layers": [{"molecules_per_nm²": 3.49, "area_per_molecule_Å²": 28.7, "molecules_in_the_cell": 2, "k_points": "2×3", "energy_of_the_equation_per_molecule_eV": {"rev-vdW-DF2": -1.97, "r²SCAN+rVV10": -2.21, "optB88-vdW": -2.33, "BEEF-vdW": -1.64}, "energy_per_area_in_rev-vdW-DF2_eV_per_nm²": -6.8, "change_of_work_function_eV": {"rev-vdW-DF2": 0.2, "r²SCAN+rVV10": 0.16, "optB88-vdW": 0.21, "BEEF-vdW": 0.29}, "tilt_of_each_tail_degrees": [24, 27], "thickness_Å": 9.3, "gauche_bonds_within_the_cell's_tails": 1, "each_molecule's_bonds_to_the_face_Å": ["O–Ti 2.22", "O–Ti 2.07, O–Ti 2.07"], "packings_relaxed_with_the_potential": 476, "DFT's_other_packings_above_it_eV_per_molecule": [0.05, 0.25], "notes_on_the_results": {"doubts": ["Protons moved as it relaxed. In each cell the molecules have given 1 to the face, where by the equation they give 2. The values are of the relaxed structure."]}}, {"molecules_per_nm²": 2.61, "area_per_molecule_Å²": 38.3, "molecules_in_the_cell": 1, "k_points": "3×3", "energy_of_the_equation_per_molecule_eV": {"rev-vdW-DF2": -2.22, "r²SCAN+rVV10": -2.54, "optB88-vdW": -2.61, "BEEF-vdW": -1.83}, "energy_per_area_in_rev-vdW-DF2_eV_per_nm²": -5.8, "change_of_work_function_eV": {"rev-vdW-DF2": -0.25, "r²SCAN+rVV10": -0.26, "optB88-vdW": -0.24, "BEEF-vdW": -0.16}, "tilt_of_each_tail_degrees": [57], "thickness_Å": 6.9, "gauche_bonds_within_the_cell's_tails": 0, "each_molecule's_bonds_to_the_face_Å": ["O–Ti 2.06, O–Ti 2.08"], "packings_relaxed_with_the_potential": 219, "DFT's_other_packings_above_it_eV_per_molecule": [0.04, 0.05]}, {"molecules_per_nm²": 2.09, "area_per_molecule_Å²": 47.8, "molecules_in_the_cell": 2, "k_points": "2×2", "energy_of_the_equation_per_molecule_eV": {"rev-vdW-DF2": -2.27, "r²SCAN+rVV10": -2.62, "optB88-vdW": -2.64, "BEEF-vdW": -1.87}, "energy_per_area_in_rev-vdW-DF2_eV_per_nm²": -4.7, "change_of_work_function_eV": {"rev-vdW-DF2": -0.86, "r²SCAN+rVV10": -0.88, "optB88-vdW": -0.85, "BEEF-vdW": -0.78}, "tilt_of_each_tail_degrees": [81, 67], "thickness_Å": 6.0, "gauche_bonds_within_the_cell's_tails": 0, "each_molecule's_bonds_to_the_face_Å": ["O–Ti 2.07, O–Ti 2.10", "O–Ti 2.05, O–Ti 2.07"], "packings_relaxed_with_the_potential": 478, "DFT's_other_packings_above_it_eV_per_molecule": [0.04, 0.07]}], "between_the_densities": {"molecules_per_nm²_with_the_lowest_energy_per_molecule": {"rev-vdW-DF2": 2.09, "r²SCAN+rVV10": 2.09, "optB88-vdW": 2.09, "BEEF-vdW": 2.09}, "one_density_is_within_0.05_eV_of_the_lowest_in_every_method": true, "energy_of_each_added_molecule_eV": {"from 2.09 to 2.61 per nm²": {"rev-vdW-DF2": -2.0, "r²SCAN+rVV10": -2.2, "optB88-vdW": -2.5, "BEEF-vdW": -1.7}, "from 2.61 to 3.49 per nm²": {"rev-vdW-DF2": -1.2, "r²SCAN+rVV10": -1.2, "optB88-vdW": -1.5, "BEEF-vdW": -1.1}}, "note": "An added molecule's energy is a small difference between two layers, which magnifies their errors several times."}, "structure_of_one_layer": {"molecules_per_nm²": 3.49, "cell_Å": [[7.142, 5.23, 0.0], [-3.83, 5.23, 0.0], [0.0, 0.0, 42.0]], "atoms_Å": ["O 3.42 10.30 1.39 held", "H -3.14 5.73 1.00 held", "O -1.92 2.62 2.00 held", "H 4.75 8.48 1.43 held", "Ti 0.00 0.00 3.27 held", "Ti -0.72 3.49 3.27 held", "O 0.44 1.90 3.27 held", "O -1.89 5.08 3.27 held", "O -1.92 2.62 4.54 held", "O -3.80 5.21 5.31", "Ti -1.89 2.59 6.67", "Ti -2.60 6.10 6.51", "O -1.46 4.50 6.57", "O 0.05 2.45 6.53", "O -3.82 5.23 7.88", "O -1.87 2.56 8.56", "Ti -3.80 5.19 9.74", "Ti -0.60 3.51 9.84", "O 0.46 1.84 9.98", "O -1.85 5.06 9.88", "O -1.92 2.64 11.23", "O -1.35 6.81 1.39 held", "H -0.76 7.48 1.00 held", "O 0.47 4.36 2.00 held", "H -0.01 5.00 1.43 held", "Ti 2.38 1.74 3.27 held", "Ti 1.66 5.23 3.27 held", "O 2.82 3.64 3.27 held", "O 0.49 6.82 3.27 held", "O 0.47 4.36 4.54 held", "O -1.41 6.96 5.32", "Ti 0.48 4.34 6.58", "Ti -0.23 7.84 6.59", "O 0.92 6.24 6.58", "O 2.43 4.19 6.54", "O -1.45 6.96 7.87", "O 0.49 4.30 8.52", "Ti -1.41 6.95 9.81", "Ti 1.68 5.20 9.98", "O 2.85 3.61 9.79", "O 0.52 6.79 9.78", "O 0.49 4.33 11.08", "O 1.03 8.56 1.39 held", "H 1.62 9.22 1.00 held", "O 2.85 6.10 2.00 held", "H 2.37 6.74 1.43 held", "Ti 4.76 3.49 3.27 held", "Ti 4.04 6.97 3.27 held", "O 5.20 5.38 3.27 held", "O 2.87 8.56 3.27 held", "O 2.85 6.10 4.54 held", "O 0.95 8.69 5.32", "Ti 2.87 6.09 6.59", "Ti 2.13 9.57 6.52", "O 3.30 7.99 6.57", "O 4.81 5.93 6.53", "O 0.96 8.73 7.88", "O 2.91 6.08 8.53", "Ti 0.96 8.67 9.82", "Ti 3.99 6.86 9.87", "O 5.26 5.36 9.99", "O 2.90 8.53 9.90", "O 2.87 6.07 11.09", "O 2.67 11.91 13.10", "C 3.39 10.83 12.99", "O 3.58 10.19 11.93", "C 3.97 10.36 14.30", "C 2.84 9.88 15.23", "C 3.36 9.59 16.62", "F 4.04 10.69 17.11", "F 4.26 8.54 16.59", "C 2.23 9.24 17.62", "F 1.49 8.22 17.07", "F 1.42 10.34 17.74", "C 2.66 8.80 19.05", "F 3.53 9.72 19.57", "F 3.30 7.59 18.97", "C 1.49 8.65 20.08", "F 1.98 8.12 21.22", "F 0.53 7.83 19.60", "F 0.94 9.85 20.36", "H 4.71 9.57 14.12", "H 4.48 11.22 14.77", "H 2.39 8.96 14.84", "H 2.06 10.65 15.31", "O 11.62 8.51 11.86", "C 10.63 7.94 12.43", "O 9.80 7.16 11.85", "C 10.36 8.28 13.88", "C 9.35 9.44 13.88", "C 9.11 10.07 15.24", "F 8.28 11.17 15.07", "F 10.29 10.54 15.77", "C 8.44 9.14 16.30", "F 9.34 8.16 16.64", "F 7.36 8.54 15.69", "C 7.94 9.83 17.61", "F 6.87 10.62 17.31", "F 8.94 10.60 18.11", "C 7.49 8.85 18.74", "F 6.91 9.57 19.73", "F 8.55 8.20 19.26", "F 6.60 7.94 18.28", "H 9.96 7.39 14.39", "H 11.29 8.58 14.37", "H 8.38 9.12 13.46", "H 9.72 10.27 13.25", "H 2.19 12.28 12.25", "H -2.43 3.34 11.70"]}, "run_times": ["rev-vdW-DF2 relaxation of a molecule in VASP, with the learned potential PET-MAD-S choosing the steps, 2 runs (23 atoms): 776 to 960 s each on 32 vCPUs (AMD EPYC).", "single points of a molecule in VASP, in rev-vdW-DF2, optB88-vdW, BEEF-vdW (23 atoms): 309 s on 32 vCPUs (AMD EPYC).", "single points of a molecule in VASP, in r²SCAN+rVV10 (23 atoms): 320 s on 32 vCPUs (AMD EPYC).", "search over packings with the learned potential PET-MAD-S and D3, 12 runs (85 to 151 atoms): 524 to 2,524 s each on 32 vCPUs (AMD EPYC, Intel Xeon).", "rev-vdW-DF2 relaxation in VASP, with the learned potential PET-MAD-S choosing the steps, 16 runs (63 to 151 atoms): 424 to 4,253 s each on 32 vCPUs (AMD EPYC, Intel Xeon).", "single points in VASP, in rev-vdW-DF2, optB88-vdW, BEEF-vdW, 5 runs (63 to 151 atoms): 426 to 2,026 s each on 32 vCPUs (AMD EPYC, Intel Xeon).", "single points in VASP, in r²SCAN+rVV10, 6 runs (42 to 151 atoms): 965 to 5,925 s each on 32 vCPUs (AMD EPYC, Intel Xeon).", "single points in VASP, in rev-vdW-DF2, with spin, 3 runs (65 to 151 atoms): 430 to 1,001 s each on 32 vCPUs (AMD EPYC, Intel Xeon).", "search over packings with the learned potential PET-MAD-S and D3, 6 runs (53 to 65 atoms): 231 to 356 s each on 16 vCPUs (AMD EPYC, Intel Xeon).", "rev-vdW-DF2 relaxation in VASP, with the learned potential PET-MAD-S choosing the steps, 3 runs (42 atoms): 548 to 993 s each on 16 vCPUs (AMD EPYC).", "single points in VASP, in rev-vdW-DF2, optB88-vdW, BEEF-vdW (42 atoms): 627 s on 16 vCPUs (AMD EPYC)."]}